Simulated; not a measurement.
{"property": "segregation of a dopant, solute or vacancy to a planar fault", "host": "ZnSe", "host_structure": "zinc-blende", "fault": "intrinsic stacking fault on (1 1 1)", "guest": "Ca on a site of Zn, neutral", "series": ["Guests on sites of Zn at the intrinsic stacking fault on (1 1 1) in zinc-blende ZnSe"], "definition": "A segregation energy is that of the cell with the guest at a site, less that with it at the reference, 12.7 Å from the fault's middle. A negative one means that the fault binds the guest. The record is for this charge alone, which needn't be the stable one.", "method": "r²SCAN, with plane waves and PAW, in a fixed periodic cell of 192 sites, in which the faults lie 26 Å apart and the guest 13.9 Å from its images. The learned potential PET-MAD, which knows no charge, relaxed 20 starts, with the guest or its neighbours pushed off each site. r²SCAN relaxed every atom, from each ideal site, shaken and without symmetry. The plane waves faded out smoothly about a cutoff of 450 eV, with Gaussian smearing of 0.01 eV, and energies are taken to zero width. The k-mesh was 2×2×1, shifted off Γ. The DFT code's search for lower electronic states ran on each final structure, and included magnetic ones. HSE06 and PBEsol repeated the main sites as single points on r²SCAN's structures, at 300 and 300 eV. The structures were scaled by 0.994 for PBEsol, which brings the pure host to that functional's own volume. There is no spin–orbit coupling, and no vibration or temperature. Neighbours are listed out to 2.99 Å, or to 1.22 times the nearest one's distance if that is more.", "known_errors": "No segregation energy has been checked against a measurement. Wider or longer cells moved ten guests' energies by 0.003 eV (3%) on average, and at most by 0.019. A search with about three times the starts, and harder shakes, changed one of 32 cases drawn at random by over 0.01 eV: an interstitial H, by 0.08. None of those guests had a lone pair.", "segregation_energy_on_the_site_nearest_the_fault's_middle_eV": {"r2SCAN": -0.095, "HSE06": -0.084, "PBEsol": -0.092}, "agreement": "The methods agree on the sign. They span 0.011, or 12% of their mean size.", "sites": [{"height_ang": 0.41, "segregation_energy_eV": {"r2SCAN": -0.095, "HSE06": -0.084, "PBEsol": -0.092}, "r2SCAN": {"without_the_guest": {"stacking": "hexagonal", "neighbours_ang": "4 Se at 2.457", "bader_charge_e": 0.84}, "neighbours_ang": "3 Se at 2.744, 1 Se at 2.767", "move_off_the_site_ang": 0.09, "bader_charge_e": 1.48, "gap_on_a_mesh_that_misses_the_band_edges_eV": 2.64}}, {"height_ang": -2.87, "segregation_energy_eV": {"r2SCAN": -0.028, "HSE06": -0.026, "PBEsol": -0.03}, "r2SCAN": {"without_the_guest": {"stacking": "hexagonal", "neighbours_ang": "4 Se at 2.456", "bader_charge_e": 0.84}, "neighbours_ang": "4 Se at 2.742", "move_off_the_site_ang": 0.01, "bader_charge_e": 1.48, "gap_on_a_mesh_that_misses_the_band_edges_eV": 2.65}}, {"height_ang": 3.69, "segregation_energy_eV": {"r2SCAN": -0.067}, "r2SCAN": {"without_the_guest": {"stacking": "cubic", "neighbours_ang": "4 Se at 2.454", "bader_charge_e": 0.84}, "neighbours_ang": "3 Se at 2.742, 1 Se at 2.770", "move_off_the_site_ang": 0.1, "bader_charge_e": 1.48, "gap_on_a_mesh_that_misses_the_band_edges_eV": 2.64}}, {"height_ang": 10.23, "segregation_energy_eV": {"r2SCAN": 0.0}, "r2SCAN": {"without_the_guest": {"stacking": "cubic", "neighbours_ang": "4 Se at 2.454", "bader_charge_e": 0.84}, "neighbours_ang": "4 Se at 2.742", "move_off_the_site_ang": 0.02, "bader_charge_e": 1.48, "gap_on_a_mesh_that_misses_the_band_edges_eV": 2.64}}, {"height_ang": -12.69, "role": "the reference", "stands_at_eV": 0.0, "r2SCAN": {"without_the_guest": {"stacking": "cubic", "neighbours_ang": "4 Se at 2.454", "bader_charge_e": 0.84}, "neighbours_ang": "4 Se at 2.742", "move_off_the_site_ang": 0.02, "bader_charge_e": 1.48, "gap_on_a_mesh_that_misses_the_band_edges_eV": 2.64}}], "change_in_the_fault's_energy_for_each_percent_of_those_sites_mJ_per_m2": {"about": "It's an estimate for dilute guests spread at random, with no segregation. One part sums the energies on the 3 atomic planes of Zn nearest the fault, and is uncertain by about 0.2, from the reference alone. The other is from the fault's own stress, as each per cent changes the lattice by +0.153%, taken as alike along all axes.", "r2SCAN": -1.8, "its_parts": {"from_the_sites": -2.2, "from_the_lattice": 0.4}}, "relaxation_volume_at_the_reference_from_the_cell's_pressure_r2SCAN_ang3": 20.9, "clean_fault_r2SCAN": {"energy_mJ_per_m2": 18.9, "expansion_along_the_normal_ang": 0.024, "volume_for_each_site_ang3": 22.77}, "perfect_crystal_r2SCAN": {"space_group": "F-43m (216)", "unstrained_cell_to_which_the_indices_refer": {"a_ang": 5.667, "b_ang": 5.667, "c_ang": 5.667, "alpha": 90.0, "beta": 90.0, "gamma": 90.0}, "bulk_modulus_at_fixed_shape_and_sites_GPa": 65, "unstrained_gap_eV": 1.88}, "structures_r2SCAN": {"about": "The atoms are those nearest the guest, in Å from it, with z along the fault's normal.", "cell_ang": [[12.021, -6.94, 0.0], [0.0, 13.88, 0.0], [0.0, 0.0, 26.197]], "at_a_height_of_0.41_ang": ["Ca 0.000 0.000 0.000", "Se -2.262 -1.306 -0.840", "Se 0.000 2.612 -0.841", "Se 2.262 -1.307 -0.841", "Se -0.001 -0.001 2.767", "Se 0.000 -0.001 -3.970", "Zn -2.058 -1.189 -3.264", "Zn 0.001 2.376 -3.265", "Zn 2.059 -1.188 -3.264", "Zn 2.039 3.550 0.089", "Zn 4.094 -0.011 0.089", "Zn -2.039 3.550 0.090", "Zn -2.056 -3.541 0.089", "Zn 2.056 -3.541 0.089", "Zn -4.095 -0.011 0.089", "Zn 0.000 2.344 3.423", "Zn 2.031 -1.173 3.423", "Zn -2.032 -1.174 3.423"], "at_the_reference": ["Ca 0.000 0.000 0.000", "Se 2.230 1.287 -0.942", "Se 0.000 -2.575 -0.942", "Se -2.230 1.287 -0.943", "Se 0.000 0.000 2.743", "Zn 2.049 3.531 -0.024", "Zn -2.033 -3.540 -0.024", "Zn -4.082 0.009 -0.025", "Zn -2.049 3.531 -0.024", "Zn 4.083 0.009 -0.025", "Zn 2.033 -3.540 -0.024", "Zn -2.044 -1.181 3.335", "Zn 2.045 -1.180 3.335", "Zn 0.001 2.360 3.335", "Zn -2.050 1.183 -3.368", "Zn 2.051 1.184 -3.368", "Zn 0.000 -2.368 -3.368"]}, "run_times": ["r²SCAN relaxation of the perfect crystal, in the DFT code (2 atoms): 9 s on 8 vCPUs (AMD EPYC).", "r²SCAN relaxation of a fault, with single points of it and of the perfect crystal, in the DFT code (16 atoms): 96 s on 16 vCPUs (AMD EPYC).", "a search of a guest's sites and forms on the learned potential PET-MAD (192 atoms): 107 s on 16 vCPUs (Intel Xeon).", "r²SCAN runs of the wide cell without a guest, in the DFT code, 2 runs (192 atoms): 72 to 373 s each on 16 vCPUs (AMD EPYC, AMD EPYC 9755).", "r²SCAN relaxation and single point of a guest at one site, in the DFT code, 5 runs (192 atoms): 634 to 957 s each on 16 vCPUs (AMD EPYC, Intel Xeon, Intel Xeon 6975P-C).", "HSE06 single points on r²SCAN's structures, in the DFT code (192 atoms): 71 s on one H100.", "PBEsol search for the perfect crystal's volume, in the DFT code (2 atoms): 4 s on 8 vCPUs (AMD EPYC).", "PBEsol single points on r²SCAN's structures, in the DFT code, 3 runs (192 atoms): 259 to 273 s each on 16 vCPUs (Intel Xeon 6975P-C)."]}